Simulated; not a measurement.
{"material": "R-3m LiPb(10-11) on P6₃cm YInO₃(10-10)", "family": "metals on semiconductors and insulators", "design": {"substrate": "YInO3", "film": "LiPb", "fit": 1}, "method": "One abrupt interface between two stoichiometric slabs in vacuum, at 0 K, with the film strained to the substrate. Indices are on the axes of each space group's standard setting. Each crystal was relaxed beforehand in r²SCAN+rVV10 in VASP. The learned potential PET-MAD ranked its faces and endings, and with D3 chose the arrangement, and but for magnetic metals and some other magnets set the film's thinning and inner displacements and each slab's far face, which DFT holds as they are. r²SCAN+rVV10 in our DFT code (PAW, 480 eV, dipole correction) relaxed up to 6 Å on each side of the interface, and the same atoms of each slab alone, for up to three pairs of endings. The values are those of the pair with the highest work of separation less the cost of its two cuts, which is the potential's less what the bare slabs gain in DFT. Band edges are those of the unstrained bulk crystals in HSE06, plus any spin–orbit shift from r²SCAN in VASP, lined up by the atoms' potentials in each slab's middle, and followed to the interface along any field there.", "check_against_measurements": {"summary": "The barriers were compared with published measurements on 249 pairs, whatever face was measured and with a pair's two barriers related by its measured gap, and were 0.45 eV off for electrons and 0.53 for holes (root mean square), with the largest misses on wide gaps. Their differences between two substrates under one metal beat predicting none, though for electrons only narrowly without the gaps of over 5 eV, but those between two metals on one substrate didn't: they were 0.44 eV off against 0.38, though 70% of those measured at 0.2 eV or more had the right sign. The works were compared with those of 62 pairs, mostly from liquid drops on ceramics or glass and then raised by 28% (the median by which the solid metals' calculated surface energies exceed their liquids' measured surface tensions), and were 0.76 J/m² too high on average, most of all on nitrides, SiC and diamond, and their differences were worse than predicting none (1.04 against 0.54 J/m²). The dipole is unchecked. Where two metals' barriers were calculated to differ by 0.65 eV or more, the measured difference was typically a third of that, so a ranking of metals is the calculation's, and may not hold in real contacts. The 25 electron barriers that were calculated at 0.6 eV or less, with 1.5 eV or more for holes, were 0.5 eV too low on average. About a fifth of the library was added after this comparison: most of its magnets, ordered alloys and semimetals, every crystal of over 24 atoms, and those with Pr, Nd or a noble gas. Eleven electron barriers with those metals, seven of them Cr's, were then 0.77 eV off, or 0.43 without Cr on BN, which was 2.2 eV too low. Three more were stopped unfinished.", "properties": {"electron barrier": {"bar": "missed, with an error in a change of substrate of 0.63 eV, against a bar of 0.40 and 1.31 for predicting no change", "least_change_taken_as_resolved": "0.65 eV"}, "hole barrier": {"bar": "missed, with an error in a change of substrate of 0.80 eV, against a bar of 0.40 and 1.71 for predicting no change", "least_change_taken_as_resolved": "0.8 eV"}}, "failed": {"a barrier's change between two metals on one substrate": "an error of 0.44 eV, against a bar of 0.40 and 0.38 for predicting no change", "work of separation": "an error in a change of 1.04 J/m², against a bar of 0.45 and 0.54 for predicting no change"}}, "known_limit": "Against measurements of liquid metals on crystals with a gap, this method's works of separation did worse than predicting no change. They are those of ideal, clean faces, and can be many times the measured ones, above all on diamond, SiC and nitrides.", "warnings": ["Only those faces of YInO₃ that have small cells were tried, so it may have one of lower energy.", "Nothing tests how far the two crystals would react in time, or whether this interface could be grown. Other faces, endings or oxygen contents can give very different values."], "caution": "Some of these results are doubtful; see the notes after them.", "substrate": {"formula": "YInO3", "space_group": "P6_3cm", "lattice_lengths_A": [6.275, 6.275, 12.263], "face": "(10-10)", "cells_in_the_ending": 1, "outer_planes_before_relaxing": "Y₂In₂O₄, O₂ at 0.3 Å, Y₂In₂O₆ at 2.0 Å", "on_the_relaxed_bare_face": "each element's outermost atom lies at a depth of 0.0 Å for O, 0.2 Å for In and 0.3 Å for Y", "hse06_gap_eV": 3.57, "r2scan_rvv10_gap_without_spin_orbit_coupling_eV": 2.59, "spin_orbit_coupling_included": true, "bare_ionisation_energy_eV": 6.46, "bare_electron_affinity_eV": 2.89}, "film": {"formula": "LiPb", "space_group": "R-3m", "lattice_lengths_A": [4.973, 4.973, 6.115], "face": "(10-11)", "cells_in_the_ending": 1, "outer_planes_before_relaxing": "Li, Pb at 1.8 Å", "on_the_relaxed_bare_face": "each element's outermost atom lies at a depth of 0.0 Å for Li and 1.6 Å for Pb", "note": "The lattice lengths are the unstrained crystal's, and the bare levels the strained film's.", "bare_work_function_eV": 2.67}, "fit": "13 cells of LiPb(10-11) on 2 of YInO₃(10-10), with [2-531] along [0001], in 153.9 Å² and 344 atoms; the film is strained by −1.3% and −3.3% in the plane and +3.6% along its normal", "values": {"electron_barrier_eV": 0.16, "hole_barrier_eV": 3.41, "work_of_separation_J_per_m2": 1.71, "shortest_distance_across_A": 1.77, "interface_dipole_eV": -0.38}, "standard_errors": {"work_of_separation_J_per_m2": 0.02, "electron_barrier_eV": 0.2, "hole_barrier_eV": 0.2, "interface_dipole_eV": 0.2, "shortest_distance_across_A": 0.02}, "definitions": {"electron_barrier_eV": "The substrate's conduction edge less the Fermi level.", "hole_barrier_eV": "The Fermi level less the substrate's valence edge.", "work_of_separation_J_per_m2": "The energy to part the interface into two relaxed slabs, with the film still strained.", "shortest_distance_across_A": "The shortest distance between an atom of the substrate and one of the film.", "interface_dipole_eV": "How far joining raises the film's levels against the substrate's, from where a common vacuum level puts them.", "standard_errors": "Rough allowances for tied endings, a field in a slab, charge in r²SCAN's bands or a semimetal's gap on the k-mesh. They aren't statistical, and leave out the method's own error."}, "search": ["the learned potential PET-MAD, with D3's dispersion, relaxed 48 placings of 6 pairs of endings, and has a work of separation of 1.92 J/m² for this one", "YInO₃ ends, before relaxing and in one cell of its face, in Y₂In₂O₄, O₂ at 0.3 Å, Y₂In₂O₆ at 2.0 Å", "LiPb ends, before relaxing and in one cell of its face, in Li, Pb at 1.8 Å"], "other_endings": ["in the same DFT with YInO₃ ending in Y₂In₂O₄, O₂ at 0.3 Å, Y₂In₂O₄ at 1.9 Å, O₂ at 2.1 Å, which ranks 0.03 J/m² behind: electron barrier 0.19 eV, hole barrier 3.38 eV, dipole −0.38 eV and work of separation 1.69 J/m², with a bare ionisation energy of 6.43 eV for YInO₃ and Li–O nearest across (its joined cell's furthest atom, of Li, moved 1.72 Å; less sure, for charge in r²SCAN's own bands and a rearranged joined cell)", "in the same DFT with YInO₃ ending in Y₂In₂O₆, Y₂In₂O₄ at 1.8 Å, O₂ at 2.0 Å, which ranks 0.03 J/m² behind: electron barrier 0.21 eV, hole barrier 3.37 eV, dipole −0.39 eV and work of separation 1.68 J/m², with a bare ionisation energy of 6.43 eV for YInO₃ and Li–O nearest across (its joined cell's furthest atom, of Li, moved 2.19 Å; less sure, for charge in r²SCAN's own bands, a rearranged joined cell and the start of a reaction or of mixing)", "another pair of endings ties with the first, in this ranking or in the potential's alone, so its values could have come first"], "bonding": "shortest distance across 1.77 Å (Li–O, the film's atom first); contacts within 1.17 times their covalent radii and 0.7 Å of both atoms' shortest: Li–O 12.3 per nm² at 1.77–2.02 Å, Li–In 0.6 per nm² at 2.72 Å, Pb–In 1.3 per nm² at 3.08–3.33 Å, Pb–Y 0.6 per nm² at 3.61 Å", "structure": {"cell_A": [[0.0, 12.263, 0.0], [-12.551, 0.0, 0.0], [0.0, 0.0, 48.0]], "symbols": "O O Y Y In In O O O O Y Y In In O O O O O O O O Y Y In In O O O O O O Y Y In In O O O O Y Y In In O O O O O O O O Y Y In In O O O O O O Y Y In In O O O O Y Y In In O O O O O O O O Y Y O O In In O O O O Y Y In In O O O O Y Y In In O O O O O O O O Y Y In In O O O O O O Y Y In In O O O O Y Y In In O O O O O O O O Y Y In In O O O O O O Y Y In In O O O O Y Y In In O O O O O O O O Y Y In In O O O O O O Y Y In In O O O O Y Y In In O O O O O O O O Y Y O O In In O O O O Y Y In In O O O O Y Y In In O O O O O O O O Y Y In In O O O O Pb Li Pb Li Pb Li Pb Li Pb Li Pb Li Pb Li Pb Li Pb Li Pb Li Pb Li Pb Li Pb Li Pb Li Pb Li Pb Li Pb Li Pb Li Pb Li Pb Li Pb Li Pb Li Pb Li Pb Li Pb Li Pb Li Pb Li Pb Li Pb Li Pb Li Pb Li Pb Li Pb Li Pb Li Pb Li Pb Li Pb Li Pb Li Pb Li Pb Li Pb Li Pb Li Pb Li Pb Li Pb Li Pb Li Pb Li Pb Li Pb Li Pb Li Pb Li Pb Li", "substrate_atoms": 240, "positions_from_the_learned_potential_A": [[-4.5, 0.9, 6.85], [-1.77, 7.04, 6.85], [-6.35, 5.66, 7.15], [-6.2, 11.8, 7.15], [-4.45, 2.91, 7.06], [-1.83, 9.05, 7.06], [-6.49, 3.37, 6.91], [-6.05, 9.51, 6.9], [-4.17, 4.93, 7.08], [-2.11, 11.06, 7.07], [-3.12, 0.07, 8.69], [-3.15, 6.2, 8.69], [-5.17, 9.0, 8.71], [-1.1, 2.87, 8.71], [-3.11, 8.61, 8.76], [-3.17, 2.48, 8.76], [-5.02, 11.14, 8.84], [-1.26, 5.0, 8.84], [-5.4, 6.9, 8.73], [-0.87, 0.77, 8.73], [-2.17, 11.11, 10.41], [-4.11, 4.98, 10.41], [-12.54, 11.89, 10.61], [-0.01, 5.76, 10.61], [-2.08, 9.01, 10.58], [-4.2, 2.88, 10.58], [-12.52, 9.33, 10.54], [-0.03, 3.2, 10.54], [-2.01, 6.94, 10.74], [-4.27, 0.81, 10.74], [-1.14, 0.8, 12.22], [-5.14, 6.93, 12.22], [-3.14, 5.76, 12.38], [-3.14, 11.89, 12.38], [-1.05, 2.88, 12.38], [-5.23, 9.01, 12.38], [-3.14, 3.23, 12.38], [-3.14, 9.36, 12.38], [-0.96, 4.98, 12.53], [-5.32, 11.11, 12.53], [-0.0, 0.06, 14.19], [-0.0, 6.19, 14.19], [-2.09, 9.01, 14.19], [-4.18, 2.88, 14.19], [-0.0, 8.61, 14.19], [-0.0, 2.48, 14.19], [-1.92, 11.11, 14.19], [-4.36, 4.98, 14.19], [-2.28, 6.93, 14.19], [-4.0, 0.8, 14.19], [-5.32, 11.11, 15.85], [-0.96, 4.98, 15.85], [-3.14, 11.89, 16.0], [-3.14, 5.76, 16.0], [-5.23, 9.01, 16.0], [-1.05, 2.88, 16.0], [-3.14, 9.36, 16.0], [-3.14, 3.23, 16.0], [-5.14, 6.93, 16.16], [-1.14, 0.8, 16.16], [-4.28, 0.8, 17.65], [-2.0, 6.93, 17.65], [-6.28, 5.76, 17.81], [-6.28, 11.89, 17.81], [-4.18, 2.88, 17.81], [-2.09, 9.01, 17.81], [-6.28, 3.23, 17.81], [-6.28, 9.36, 17.81], [-4.1, 4.98, 17.96], [-2.18, 11.11, 17.96], [-3.14, 0.06, 19.63], [-3.14, 6.19, 19.63], [-5.23, 9.01, 19.63], [-1.05, 2.88, 19.63], [-3.14, 8.61, 19.63], [-3.14, 2.48, 19.63], [-5.06, 11.11, 19.63], [-1.22, 4.98, 19.63], [-5.41, 6.93, 19.63], [-0.86, 0.8, 19.63], [-2.18, 11.11, 21.29], [-4.1, 4.98, 21.29], [-0.0, 11.89, 21.44], [-0.0, 5.76, 21.44], [-0.0, 9.36, 21.44], [-0.0, 3.23, 21.44], [-2.09, 9.01, 21.44], [-4.18, 2.88, 21.44], [-2.0, 6.93, 21.6], [-4.28, 0.8, 21.6], [-1.13, 0.82, 23.09], [-5.12, 6.97, 23.08], [-3.13, 5.75, 23.17], [-3.13, 11.9, 23.19], [-1.05, 2.9, 23.27], [-5.22, 9.04, 23.28], [-3.15, 3.18, 23.27], [-3.1, 9.35, 23.32], [-0.96, 4.99, 23.46], [-5.31, 11.12, 23.43], [-6.31, 0.08, 25.03], [-6.29, 6.25, 24.98], [-2.04, 9.0, 25.16], [-4.18, 2.85, 25.1], [-6.4, 8.61, 25.02], [-6.33, 2.5, 25.21], [-1.85, 11.16, 25.04], [-4.43, 4.97, 24.96], [-2.25, 6.9, 25.03], [-4.07, 0.75, 25.08], [-5.45, 11.02, 26.74], [-1.05, 5.38, 27.2], [-3.32, 11.52, 26.64], [-3.18, 5.68, 26.59], [-6.04, 8.98, 27.14], [-0.76, 3.19, 27.1], [-2.7, 9.4, 27.12], [-2.95, 3.39, 26.71], [-4.81, 7.1, 27.06], [-2.39, 0.58, 27.95], [-10.77, 0.9, 6.85], [-8.05, 7.04, 6.85], [-0.07, 5.66, 7.15], [-12.48, 11.8, 7.15], [-10.72, 2.91, 7.06], [-8.1, 9.05, 7.06], [-0.22, 3.37, 6.91], [-12.33, 9.51, 6.9], [-10.44, 4.93, 7.08], [-8.38, 11.06, 7.07], [-9.4, 0.07, 8.69], [-9.43, 6.2, 8.69], [-11.45, 9.0, 8.71], [-7.38, 2.87, 8.71], [-9.38, 8.61, 8.76], [-9.44, 2.48, 8.76], [-11.29, 11.14, 8.84], [-7.53, 5.0, 8.84], [-11.68, 6.9, 8.73], [-7.15, 0.77, 8.73], [-8.44, 11.11, 10.41], [-10.38, 4.98, 10.41], [-6.27, 11.89, 10.61], [-6.28, 5.76, 10.61], [-8.35, 9.01, 10.58], [-10.48, 2.88, 10.58], [-6.24, 9.33, 10.54], [-6.31, 3.2, 10.54], [-8.28, 6.94, 10.74], [-10.54, 0.81, 10.74], [-7.41, 0.8, 12.22], [-11.41, 6.93, 12.22], [-9.41, 5.76, 12.38], [-9.41, 11.89, 12.38], [-7.32, 2.88, 12.38], [-11.5, 9.01, 12.38], [-9.41, 3.23, 12.38], [-9.41, 9.36, 12.38], [-7.23, 4.98, 12.53], [-11.59, 11.11, 12.53], [-6.28, 0.06, 14.19], [-6.28, 6.19, 14.19], [-8.37, 9.01, 14.19], [-10.46, 2.88, 14.19], [-6.28, 8.61, 14.19], [-6.28, 2.48, 14.19], [-8.19, 11.11, 14.19], [-10.63, 4.98, 14.19], [-8.55, 6.93, 14.19], [-10.28, 0.8, 14.19], [-11.59, 11.11, 15.85], [-7.23, 4.98, 15.85], [-9.41, 11.89, 16.0], [-9.41, 5.76, 16.0], [-11.5, 9.01, 16.0], [-7.32, 2.88, 16.0], [-9.41, 9.36, 16.0], [-9.41, 3.23, 16.0], [-11.41, 6.93, 16.16], [-7.41, 0.8, 16.16], [-10.55, 0.8, 17.65], [-8.28, 6.93, 17.65], [-12.55, 5.76, 17.81], [-12.55, 11.89, 17.81], [-10.46, 2.88, 17.81], [-8.37, 9.01, 17.81], [-12.55, 3.23, 17.81], [-12.55, 9.36, 17.81], [-10.37, 4.98, 17.96], [-8.45, 11.11, 17.96], [-9.41, 0.06, 19.63], [-9.41, 6.19, 19.63], [-11.5, 9.01, 19.63], [-7.32, 2.88, 19.63], [-9.41, 8.61, 19.63], [-9.41, 2.48, 19.63], [-11.33, 11.11, 19.63], [-7.5, 4.98, 19.63], [-11.69, 6.93, 19.63], [-7.14, 0.8, 19.63], [-8.45, 11.11, 21.29], [-10.37, 4.98, 21.29], [-6.28, 11.89, 21.44], [-6.28, 5.76, 21.44], [-6.28, 9.36, 21.44], [-6.28, 3.23, 21.44], [-8.37, 9.01, 21.44], [-10.46, 2.88, 21.44], [-8.28, 6.93, 21.6], [-10.55, 0.8, 21.6], [-7.38, 0.82, 23.11], [-11.44, 6.94, 23.12], [-9.43, 5.75, 23.17], [-9.4, 11.88, 23.15], [-7.29, 2.9, 23.3], [-11.53, 9.02, 23.27], [-9.39, 3.22, 23.24], [-9.45, 9.35, 23.23], [-7.24, 5.0, 23.42], [-11.59, 11.12, 23.43], [-12.51, 0.11, 24.97], [-12.51, 6.27, 25.07], [-8.5, 9.02, 25.09], [-10.47, 2.88, 25.05], [-12.49, 8.66, 25.12], [-0.03, 2.48, 25.09], [-8.2, 11.13, 24.99], [-10.68, 4.96, 24.98], [-8.6, 6.92, 25.02], [-10.24, 0.82, 24.93], [-11.69, 12.0, 27.1], [-7.17, 5.19, 26.77], [-9.47, 11.93, 26.62], [-9.38, 5.66, 26.64], [-11.62, 8.93, 27.17], [-7.28, 3.03, 27.11], [-9.6, 9.62, 26.82], [-9.43, 3.33, 26.86], [-11.15, 6.88, 26.92], [-7.66, 0.75, 27.25], [-12.1, 4.39, 41.15], [-9.68, 3.92, 39.35], [-12.1, 4.38, 37.71], [-9.68, 3.91, 35.93], [-12.08, 4.38, 34.1], [-9.44, 3.93, 32.17], [-11.92, 4.31, 30.68], [-10.55, 2.97, 28.26], [-1.48, 7.22, 41.15], [-11.61, 6.75, 39.35], [-1.48, 7.21, 37.71], [-11.61, 6.74, 35.93], [-1.46, 7.21, 34.1], [-11.53, 6.74, 32.3], [-1.53, 7.36, 30.56], [-12.27, 6.26, 28.18], [-11.14, 9.1, 41.15], [-8.72, 8.63, 39.35], [-11.13, 9.1, 37.71], [-8.71, 8.63, 35.93], [-11.12, 9.1, 34.1], [-8.68, 8.53, 32.21], [-11.22, 8.97, 30.48], [-8.78, 8.96, 28.36], [-0.52, 11.93, 41.15], [-10.65, 11.46, 39.35], [-0.51, 11.93, 37.71], [-10.64, 11.46, 35.93], [-0.5, 11.93, 34.1], [-10.53, 11.37, 32.37], [-0.43, 11.83, 30.9], [-11.38, 11.23, 28.74], [-2.45, 2.5, 41.15], [-0.03, 2.03, 39.35], [-2.44, 2.5, 37.71], [-0.02, 2.02, 35.93], [-2.43, 2.49, 34.1], [-0.02, 2.06, 32.44], [-2.4, 2.63, 30.82], [-0.55, 0.62, 28.07], [-4.38, 5.33, 41.15], [-1.96, 4.86, 39.35], [-4.37, 5.32, 37.71], [-1.95, 4.85, 35.93], [-4.36, 5.32, 34.1], [-1.91, 4.98, 32.33], [-4.25, 5.25, 30.33], [-1.6, 4.93, 29.05], [-6.31, 8.16, 41.15], [-3.89, 7.69, 39.35], [-6.3, 8.15, 37.71], [-3.88, 7.68, 35.93], [-6.29, 8.15, 34.1], [-3.97, 7.58, 32.31], [-6.36, 8.31, 30.25], [-3.63, 8.18, 28.15], [-3.41, 10.05, 41.15], [-0.99, 9.58, 39.35], [-3.41, 10.04, 37.71], [-0.99, 9.57, 35.93], [-3.39, 10.04, 34.1], [-0.98, 9.5, 32.43], [-3.54, 9.91, 30.68], [-1.46, 9.59, 28.48], [-5.34, 0.61, 41.15], [-2.92, 0.14, 39.35], [-5.34, 0.61, 37.71], [-2.92, 0.14, 35.93], [-5.33, 0.61, 34.1], [-2.97, 0.13, 32.38], [-5.41, 0.69, 30.63], [-2.8, 0.13, 29.61], [-7.28, 3.44, 41.15], [-4.86, 2.97, 39.35], [-7.27, 3.44, 37.71], [-4.85, 2.97, 35.93], [-7.26, 3.44, 34.1], [-4.95, 3.05, 32.34], [-7.0, 3.55, 30.12], [-3.29, 2.19, 28.05], [-9.21, 6.27, 41.15], [-6.79, 5.8, 39.35], [-9.2, 6.27, 37.71], [-6.78, 5.8, 35.93], [-9.19, 6.27, 34.1], [-6.76, 5.79, 32.1], [-9.19, 6.19, 30.16], [-6.13, 6.06, 28.03], [-8.24, 10.99, 41.15], [-5.82, 10.52, 39.35], [-8.24, 10.98, 37.71], [-5.81, 10.51, 35.93], [-8.22, 10.98, 34.1], [-5.88, 10.48, 32.34], [-8.25, 10.95, 30.51], [-6.42, 11.81, 28.05], [-10.17, 1.56, 41.15], [-7.75, 1.09, 39.35], [-10.17, 1.55, 37.71], [-7.75, 1.08, 35.93], [-10.15, 1.55, 34.1], [-7.79, 1.16, 32.23], [-10.38, 1.44, 30.63], [-8.01, 1.13, 29.05]], "relaxed_positions_A": [[-4.5, 0.9, 6.85], [-1.77, 7.04, 6.85], [-6.35, 5.66, 7.15], [-6.2, 11.8, 7.15], [-4.45, 2.91, 7.06], [-1.83, 9.05, 7.06], [-6.49, 3.37, 6.91], [-6.05, 9.51, 6.9], [-4.17, 4.93, 7.08], [-2.11, 11.06, 7.07], [-3.12, 0.07, 8.69], [-3.15, 6.2, 8.69], [-5.17, 9.0, 8.71], [-1.1, 2.87, 8.71], [-3.11, 8.61, 8.76], [-3.17, 2.48, 8.76], [-5.02, 11.14, 8.84], [-1.26, 5.0, 8.84], [-5.4, 6.9, 8.73], [-0.87, 0.77, 8.73], [-2.17, 11.11, 10.41], [-4.11, 4.98, 10.41], [-12.54, 11.89, 10.61], [-0.01, 5.76, 10.61], [-2.08, 9.01, 10.58], [-4.2, 2.88, 10.58], [-12.52, 9.33, 10.54], [-0.03, 3.2, 10.54], [-2.01, 6.94, 10.74], [-4.27, 0.81, 10.74], [-1.14, 0.8, 12.22], [-5.14, 6.93, 12.22], [-3.14, 5.76, 12.38], [-3.14, 11.89, 12.38], [-1.05, 2.88, 12.38], [-5.23, 9.01, 12.38], [-3.14, 3.23, 12.38], [-3.14, 9.36, 12.38], [-0.96, 4.98, 12.53], [-5.32, 11.11, 12.53], [0.0, 0.06, 14.19], [0.0, 6.19, 14.19], [-2.09, 9.01, 14.19], [-4.18, 2.88, 14.19], [0.0, 8.61, 14.19], [0.0, 2.48, 14.19], [-1.92, 11.11, 14.19], [-4.36, 4.98, 14.19], [-2.28, 6.93, 14.19], [-4.0, 0.8, 14.19], [-5.32, 11.11, 15.85], [-0.96, 4.98, 15.85], [-3.14, 11.89, 16.0], [-3.14, 5.76, 16.0], [-5.23, 9.01, 16.0], [-1.05, 2.88, 16.0], [-3.14, 9.36, 16.0], [-3.14, 3.23, 16.0], [-5.14, 6.93, 16.16], [-1.14, 0.8, 16.16], [-4.28, 0.8, 17.65], [-2.0, 6.93, 17.65], [-6.28, 5.76, 17.81], [-6.28, 11.89, 17.81], [-4.18, 2.88, 17.81], [-2.09, 9.01, 17.81], [-6.28, 3.23, 17.81], [-6.28, 9.36, 17.81], [-4.1, 4.98, 17.96], [-2.18, 11.11, 17.96], [-3.14, 0.06, 19.63], [-3.14, 6.19, 19.63], [-5.23, 9.01, 19.63], [-1.05, 2.88, 19.63], [-3.14, 8.61, 19.63], [-3.14, 2.48, 19.63], [-5.06, 11.11, 19.63], [-1.22, 4.98, 19.63], [-5.41, 6.93, 19.63], [-0.86, 0.8, 19.63], [-2.18, 11.11, 21.29], [-4.1, 4.98, 21.29], [0.0, 11.89, 21.44], [0.0, 5.76, 21.44], [0.0, 9.36, 21.44], [0.0, 3.23, 21.44], [-2.09, 9.01, 21.44], [-4.18, 2.88, 21.44], [-2.0, 6.93, 21.6], [-4.28, 0.8, 21.6], [-1.13, 0.81, 23.06], [-5.12, 6.96, 23.05], [-3.14, 5.75, 23.19], [-3.14, 11.9, 23.21], [-1.06, 2.89, 23.27], [-5.23, 9.04, 23.29], [-3.16, 3.19, 23.26], [-3.1, 9.37, 23.31], [-0.96, 4.99, 23.43], [-5.32, 11.13, 23.4], [-6.33, 0.08, 25.05], [-6.29, 6.26, 24.99], [-2.05, 8.99, 25.16], [-4.19, 2.85, 25.11], [-6.41, 8.6, 24.99], [-6.33, 2.5, 25.21], [-1.86, 11.16, 25.02], [-4.43, 4.98, 24.96], [-2.25, 6.9, 25.02], [-4.07, 0.75, 25.07], [-5.45, 10.99, 26.69], [-1.03, 5.37, 27.15], [-3.32, 11.52, 26.64], [-3.19, 5.69, 26.61], [-6.12, 8.98, 27.14], [-0.77, 3.17, 27.09], [-2.72, 9.39, 27.11], [-2.96, 3.39, 26.72], [-4.84, 7.12, 27.01], [-2.35, 0.59, 27.91], [-10.77, 0.9, 6.85], [-8.05, 7.04, 6.85], [-0.07, 5.66, 7.15], [-12.48, 11.8, 7.15], [-10.72, 2.91, 7.06], [-8.1, 9.05, 7.06], [-0.22, 3.37, 6.91], [-12.33, 9.51, 6.9], [-10.44, 4.93, 7.08], [-8.38, 11.06, 7.07], [-9.4, 0.07, 8.69], [-9.43, 6.2, 8.69], [-11.45, 9.0, 8.71], [-7.38, 2.87, 8.71], [-9.38, 8.61, 8.76], [-9.44, 2.48, 8.76], [-11.29, 11.14, 8.84], [-7.53, 5.0, 8.84], [-11.68, 6.9, 8.73], [-7.15, 0.77, 8.73], [-8.44, 11.11, 10.41], [-10.38, 4.98, 10.41], [-6.27, 11.89, 10.61], [-6.28, 5.76, 10.61], [-8.35, 9.01, 10.58], [-10.48, 2.88, 10.58], [-6.24, 9.33, 10.54], [-6.31, 3.2, 10.54], [-8.28, 6.94, 10.74], [-10.54, 0.81, 10.74], [-7.41, 0.8, 12.22], [-11.41, 6.93, 12.22], [-9.41, 5.76, 12.38], [-9.41, 11.89, 12.38], [-7.32, 2.88, 12.38], [-11.5, 9.01, 12.38], [-9.41, 3.23, 12.38], [-9.41, 9.36, 12.38], [-7.23, 4.98, 12.53], [-11.59, 11.11, 12.53], [-6.28, 0.06, 14.19], [-6.28, 6.19, 14.19], [-8.37, 9.01, 14.19], [-10.46, 2.88, 14.19], [-6.28, 8.61, 14.19], [-6.28, 2.48, 14.19], [-8.19, 11.11, 14.19], [-10.63, 4.98, 14.19], [-8.55, 6.93, 14.19], [-10.28, 0.8, 14.19], [-11.59, 11.11, 15.85], [-7.23, 4.98, 15.85], [-9.41, 11.89, 16.0], [-9.41, 5.76, 16.0], [-11.5, 9.01, 16.0], [-7.32, 2.88, 16.0], [-9.41, 9.36, 16.0], [-9.41, 3.23, 16.0], [-11.41, 6.93, 16.16], [-7.41, 0.8, 16.16], [-10.55, 0.8, 17.65], [-8.28, 6.93, 17.65], [-12.55, 5.76, 17.81], [-12.55, 11.89, 17.81], [-10.46, 2.88, 17.81], [-8.37, 9.01, 17.81], [-12.55, 3.23, 17.81], [-12.55, 9.36, 17.81], [-10.37, 4.98, 17.96], [-8.45, 11.11, 17.96], [-9.41, 0.06, 19.63], [-9.41, 6.19, 19.63], [-11.5, 9.01, 19.63], [-7.32, 2.88, 19.63], [-9.41, 8.61, 19.63], [-9.41, 2.48, 19.63], [-11.33, 11.11, 19.63], [-7.5, 4.98, 19.63], [-11.69, 6.93, 19.63], [-7.14, 0.8, 19.63], [-8.45, 11.11, 21.29], [-10.37, 4.98, 21.29], [-6.28, 11.89, 21.44], [-6.28, 5.76, 21.44], [-6.28, 9.36, 21.44], [-6.28, 3.23, 21.44], [-8.37, 9.01, 21.44], [-10.46, 2.88, 21.44], [-8.28, 6.93, 21.6], [-10.55, 0.8, 21.6], [-7.39, 0.83, 23.09], [-11.44, 6.94, 23.09], [-9.43, 5.75, 23.19], [-9.4, 11.88, 23.17], [-7.3, 2.9, 23.31], [-11.53, 9.01, 23.28], [-9.4, 3.23, 23.24], [-9.45, 9.36, 23.22], [-7.24, 5.0, 23.4], [-11.59, 11.12, 23.42], [-12.51, 0.1, 24.98], [-12.52, 6.26, 25.09], [-8.51, 9.02, 25.09], [-10.47, 2.88, 25.06], [-12.51, 8.65, 25.12], [-0.04, 2.46, 25.08], [-8.22, 11.14, 24.98], [-10.68, 4.96, 24.97], [-8.61, 6.92, 25.01], [-10.24, 0.81, 24.92], [-11.69, 11.98, 27.08], [-7.17, 5.2, 26.75], [-9.47, 11.93, 26.62], [-9.38, 5.66, 26.65], [-11.65, 8.93, 27.19], [-7.26, 3.04, 27.15], [-9.64, 9.63, 26.8], [-9.41, 3.33, 26.84], [-11.16, 6.88, 26.89], [-7.62, 0.73, 27.18], [-12.07, 4.38, 41.16], [-9.65, 3.91, 39.37], [-12.06, 4.38, 37.72], [-9.64, 3.9, 35.94], [-12.05, 4.38, 34.12], [-9.46, 3.89, 32.22], [-11.89, 4.32, 30.68], [-10.53, 2.95, 28.26], [-1.45, 7.21, 41.16], [-11.58, 6.74, 39.37], [-1.44, 7.21, 37.72], [-11.57, 6.73, 35.94], [-1.43, 7.2, 34.12], [-11.54, 6.72, 32.33], [-1.54, 7.32, 30.56], [-12.27, 6.24, 28.17], [-11.1, 9.1, 41.16], [-8.68, 8.63, 39.37], [-11.1, 9.09, 37.72], [-8.68, 8.62, 35.94], [-11.09, 9.09, 34.12], [-8.64, 8.55, 32.26], [-11.16, 8.97, 30.54], [-8.81, 9.0, 28.37], [-0.48, 11.93, 41.16], [-10.62, 11.46, 39.37], [-0.48, 11.92, 37.72], [-10.61, 11.45, 35.94], [-0.47, 11.92, 34.12], [-10.52, 11.36, 32.4], [-0.4, 11.87, 30.92], [-11.38, 11.24, 28.74], [-2.42, 2.5, 41.16], [0.0, 2.02, 39.37], [-2.41, 2.49, 37.72], [0.01, 2.02, 35.94], [-2.4, 2.49, 34.12], [0.05, 2.07, 32.46], [-2.38, 2.62, 30.87], [-0.52, 0.62, 28.07], [-4.35, 5.33, 41.16], [-1.93, 4.85, 39.37], [-4.34, 5.32, 37.72], [-1.92, 4.85, 35.94], [-4.33, 5.32, 34.12], [-1.89, 4.98, 32.33], [-4.24, 5.3, 30.28], [-1.59, 4.89, 29.03], [-6.28, 8.16, 41.16], [-3.86, 7.68, 39.37], [-6.27, 8.15, 37.72], [-3.85, 7.68, 35.94], [-6.26, 8.15, 34.12], [-3.93, 7.56, 32.34], [-6.29, 8.22, 30.38], [-3.69, 8.2, 28.13], [-3.38, 10.04, 41.16], [-0.96, 9.57, 39.37], [-3.38, 10.04, 37.72], [-0.95, 9.56, 35.94], [-3.36, 10.03, 34.12], [-0.94, 9.48, 32.42], [-3.52, 9.92, 30.71], [-1.49, 9.57, 28.5], [-5.31, 0.61, 41.16], [-2.89, 0.14, 39.37], [-5.31, 0.6, 37.72], [-2.89, 0.13, 35.94], [-5.29, 0.6, 34.12], [-2.97, 0.13, 32.4], [-5.38, 0.67, 30.61], [-2.76, 0.12, 29.57], [-7.24, 3.44, 41.16], [-4.82, 2.97, 39.37], [-7.24, 3.43, 37.72], [-4.82, 2.96, 35.94], [-7.22, 3.43, 34.12], [-4.93, 3.05, 32.33], [-7.03, 3.55, 30.18], [-3.28, 2.19, 28.07], [-9.17, 6.27, 41.16], [-6.75, 5.8, 39.37], [-9.17, 6.26, 37.72], [-6.75, 5.79, 35.94], [-9.15, 6.26, 34.12], [-6.73, 5.78, 32.16], [-9.21, 6.2, 30.22], [-6.14, 6.08, 28.02], [-8.21, 10.99, 41.16], [-5.79, 10.51, 39.37], [-8.2, 10.98, 37.72], [-5.78, 10.51, 35.94], [-8.19, 10.98, 34.12], [-5.85, 10.49, 32.37], [-8.23, 10.96, 30.54], [-6.4, 11.78, 28.02], [-10.14, 1.55, 41.16], [-7.72, 1.08, 39.37], [-10.13, 1.55, 37.72], [-7.71, 1.07, 35.94], [-10.12, 1.55, 34.12], [-7.76, 1.17, 32.23], [-10.33, 1.4, 30.6], [-7.96, 1.12, 28.99]], "largest_force_eV_per_A": 0.037}, "notes_on_the_results": {"warnings": ["The Fermi level has reached r²SCAN's own conduction band, whose carriers hold it back, so the barriers are less sure. The edges are read just behind the relaxed atoms.", "The joined cell has rearranged, moving an atom of O in YInO₃ by 1.5 Å and an atom of Li in LiPb by 1.8 Å, and another search could end elsewhere.", "The crystals have begun to react or mix, and the values include that. These atoms have lost at least half of their shortest bonds to their own crystal, and are bonded to the other: 2 O of YInO₃ (from In to Li) and 1 Li of LiPb (from Li to O)."]}, "run_times": ["structure search with the learned potential PET-MAD and D3 (344 atoms): 1,478 s on 16 vCPUs (AMD EPYC).", "r²SCAN+rVV10 potentials and edges of a bulk crystal in our DFT code (30 atoms): 14 s on 16 vCPUs (Intel Xeon).", "HSE06 band edges of a bulk crystal in our DFT code (30 atoms): 16 s on 60 vCPUs (AMD EPYC).", "r²SCAN+rVV10 relaxation of a slab in our DFT code, 7 runs (104 to 344 atoms): 77 to 2,071 s each on 16 vCPUs (AMD EPYC).", "r²SCAN+rVV10 single point of a slab in our DFT code, 3 runs (344 atoms): 463 to 752 s each on 60 vCPUs (Intel Xeon).", "r²SCAN+rVV10 single point of a slab in our DFT code, 4 runs (104 to 240 atoms): 40 to 448 s each on 16 vCPUs (AMD EPYC, Intel Xeon)."]}